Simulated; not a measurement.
{"formula": "ZnAu2F12", "space_group": "C2/c", "property": "Bader charges", "method": {"name": "r²SCAN, with Bader's analysis of the density", "program": "our DFT code", "known_error": "In our tests on over 100 crystals, our DFT code's and VASP's mean charges of an element differed by 0.01 e in the median, and by about 0.3 e at most, in perchlorates, where our DFT code's match a calculation with all the electrons."}, "notes": ["Sites are numbered by element in the order of the structure's list, and are given only where an element's atoms differ by 0.05 e or more.", "A Bader charge is not an oxidation state: in a salt it's usually smaller, and in an alloy it also counts how the atoms share the space.", "Our own script averages the atoms' charges, and gives any maximum of the density on a bond between two like atoms of a non-metal or metalloid to those atoms.", "The values leave out spin–orbit coupling.", "The remaining notes are on the crystal's structure and ground state.", "In our tests on compounds of Rh, Ir, Pd, Pt or Au with oxygen or a halogen, the gap in r²SCAN was typically 30 to 50% narrower than HSE06's, which may itself be too wide."], "values": {"mean_charges_e": {"Zn": 1.59, "Au": 2.21, "F": -0.5}, "charges_of_unlike_sites_e": {"F1": -0.57, "F2": -0.57, "F3": -0.43, "F4": -0.57, "F5": -0.44, "F6": -0.43}, "mean_basin_volumes_Å3": {"Zn": 8.5, "Au": 11.3, "F": 13.7}}, "structure": {"cell": {"a": 10.565, "b": 8.489, "c": 9.834, "beta": 117.11}, "sites": [["Zn", "4e", 0, 0.1664, 0.25], ["Au", "8f", 0.2487, 0.0007, 0.6232], ["F", "8f", 0.1261, 0.1595, 0.4788], ["F", "8f", 0.1262, -0.0014, 0.7243], ["F", "8f", 0.1336, 0.3489, 0.7376], ["F", "8f", 0.131, 0.3345, 0.2396], ["F", "8f", 0.132, 0.157, 0.9914], ["F", "8f", 0.1341, 0.4955, 0.4742]], "relaxed_in": "r²SCAN", "starting_structure": "a guess, made by putting other elements into another crystal's structure, and relaxing or resizing it with learned potentials"}, "ground_state": {"method": "r²SCAN", "program": "our DFT code", "energy_above_hull_meV_per_atom": 0, "magnetic_order": "none"}, "run_times": {"this_property": ["Our DFT code, r²SCAN single point with Bader charges (30 atoms, 128 k-points): 19 s on 16 vCPUs (AMD EPYC)."]}}